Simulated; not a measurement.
{"formula": "AgRhF4", "space_group": "P2_1/c", "property": "Seebeck coefficient against doping and temperature", "of": {"carriers": "holes"}, "method": {"name": "Boltzmann equation at a constant relaxation time, on HSE06's bands with spin–orbit coupling, as our own script fitted them to its levels and r²SCAN's", "program": "The DFT code and BoltzTraP2 26.3.1", "known_error": "In our tests on 16 doped crystals with gaps under 1 eV in r²SCAN, it missed 66 measured coefficients by 20 μV/K in the median, and nine in ten by under 70."}, "notes": ["BoltzTraP2 interpolated the bands from 186 k-points that symmetry leaves distinct, and misses further points near the edges by about 1 meV.", "Each mass is that of one parabolic band with as many holes and the same conductivity or Seebeck coefficient.", "The values without an axis are for grains of all orientations side by side. In so low a symmetry the axes are the conductivity's principal ones, which are found anew at each doping and temperature.", "While one sign of carrier conducts, the coefficient depends on how the relaxation time changes with energy, and not on its length. The second set of values has scattering in proportion to the density of states, which in doped crystals missed measurements by more, nearly always falling short, and sometimes had the wrong sign.", "The highest power factor is sought among the dopings of 10¹⁷ to 10²¹ per cm³ that give the coefficient the carriers' own sign, and leave the Fermi level within 0.5 eV of the gap.", "Doping only moves the Fermi level in the static crystal's bands, which is crude at 10²¹ per cm³. Phonon drag and polarons are left out, and whether the crystal can be so doped or so heated isn't calculated.", "The remaining notes are on the crystal's structure and ground state.", "r²SCAN puts Cu's and Ag's filled d levels too high, so such a compound's gap is typically 1 to 2 eV too narrow, and can close."], "values": {"net_doping_per_cm3": [1e+18, 1e+19, 1e+20, 1e+21], "seebeck_coefficient_microvolt_per_K": {"300 K": [629, 432, 240, 87], "600 K": [719, 521, 325, 141], "900 K": [764, 566, 368, 175]}, "seebeck_coefficient_with_scattering_by_density_of_states_microvolt_per_K": {"300 K": [574, 377, 189, 52], "600 K": [664, 466, 271, 93], "900 K": [712, 513, 316, 126]}, "seebeck_coefficient_by_axis_microvolt_per_K": {"best conducting": {"300 K": [630, 432, 240, 88], "600 K": [718, 520, 323, 137], "900 K": [758, 560, 362, 168]}, "second": {"300 K": [629, 431, 238, 85], "600 K": [722, 524, 328, 148], "900 K": [772, 574, 376, 186]}, "third": {"300 K": [629, 432, 239, 85], "600 K": [721, 523, 326, 145], "900 K": [771, 573, 375, 185]}}, "conductivity_over_relaxation_time_1e18_per_ohm_m_s": {"300 K": [0.011, 0.11, 1.1, 10], "600 K": [0.0099, 0.099, 0.98, 9.1], "900 K": [0.0084, 0.084, 0.83, 7.5]}, "conductivity_over_relaxation_time_by_axis_1e18_per_ohm_m_s": {"best conducting": {"300 K": [0.02, 0.2, 1.9, 18], "600 K": [0.018, 0.18, 1.8, 16], "900 K": [0.015, 0.15, 1.5, 13]}, "second": {"300 K": [0.0078, 0.078, 0.77, 7.0], "600 K": [0.0071, 0.071, 0.7, 6.5], "900 K": [0.0061, 0.061, 0.61, 5.6]}, "third": {"300 K": [0.0053, 0.053, 0.52, 4.8], "600 K": [0.0048, 0.048, 0.47, 4.4], "900 K": [0.0041, 0.041, 0.41, 3.8]}}, "fermi_level_below_the_valence_band_top_eV": {"300 K": [-0.12, -0.06, 0.0, 0.11], "600 K": [-0.31, -0.19, -0.06, 0.09], "900 K": [-0.52, -0.34, -0.15, 0.05]}, "conductivity_mass_in_electron_masses": {"300 K": [2.6, 2.6, 2.6, 2.8], "600 K": [2.8, 2.8, 2.9, 3.1], "900 K": [3.4, 3.4, 3.4, 3.7]}, "seebeck_mass_in_electron_masses": {"300 K": [2.9, 2.9, 2.9, 3.0], "600 K": [2.9, 2.9, 2.9, 2.8], "900 K": [2.7, 2.7, 2.7, 2.6]}, "highest_power_factor_over_relaxation_time_1e10_W_per_m_K2_s": {"300 K": 8.2, "600 K": 18, "900 K": 23}, "doping_at_that_power_factor_per_cm3": {"300 K": 5e+20, "600 K": 8e+20, "900 K": 9e+20}, "seebeck_coefficient_at_that_power_factor_microvolt_per_K": {"300 K": 127, "600 K": 161, "900 K": 181}, "gap_of_these_bands_eV": 2.27}, "structure": {"cell": {"a": 6.086, "b": 4.974, "c": 5.222, "beta": 95.63}, "sites": [["Ag", "2a", 0, 0, 0], ["Rh", "2d", 0.5, 0, 0.5], ["F", "4e", 0.1963, 0.1244, 0.4009], ["F", "4e", 0.3928, 0.6674, 0.3118]], "relaxed_in": "r²SCAN", "starting_structure": "a guess, made by putting other elements into another crystal's structure, and relaxing or resizing it with learned potentials"}, "ground_state": {"method": "r²SCAN", "program": "dft", "energy_above_hull_meV_per_atom": 4, "magnetic_order": "none"}, "notes_on_the_results": {"notes": ["The bands are r²SCAN's, corrected by a fit to HSE06's own levels at 41 k-points. Near the edges the fit misses a point that is left out of it by about 6 meV, on average.", "The bands have a gap of 2.27 eV, against a gap of 0.83 eV in r²SCAN with spin–orbit coupling.", "Within 0.3 eV of their top, the valence bands have maxima at Γ (one valley)."]}, "run_times": {"this_property": ["r²SCAN+SOC single point with band energies, 5 runs (12 atoms, 120 k-points): from 7 s (bands at 18 k-points) to 29 s (bands at 96 k-points) on 16 vCPUs, summing to 92 s.", "Gaussian-process model of a hybrid's correction to the bands, 3 runs: 1 to 2 s each on 4 vCPUs (AMD EPYC), summing to 5 s.", "HSE06+SOC single point with band energies, 2 runs (12 atoms, 24 k-points, light settings): 94 s (bands at 18 k-points) and 1.7 min (bands at 12 k-points) on 16 vCPUs (Intel Xeon).", "BoltzTraP2, band interpolation and Boltzmann transport (12 atoms, 9 bands, 186 irreducible k-points): 5 s on 4 vCPUs (AMD EPYC).", "BoltzTraP2, band interpolation and search for valleys (12 atoms, 9 bands, 186 irreducible k-points): 2 s on 4 vCPUs (AMD EPYC).", "Together these used 77 vCPU-minutes."]}}